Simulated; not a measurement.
{"formula": "CsYSe3O8", "space_group": "P-1", "property": "band gap", "method": {"name": "HSE06, without phonons or spin–orbit coupling, but for the values that name the coupling", "program": "dft", "known_error": "In our tests on crystals other than halides to which it gave 4 to 6 eV, HSE06 missed 14 measured band gaps by 0.4 eV on average, nearly always too narrow, and 28 edges of absorption by as much, either way."}, "notes": ["Coordinates of k are in the reciprocal axes of the conventional cell."], "values": {"band_gap_eV": 5.18, "gap_type": "indirect", "valence_top_at": "Γ", "conduction_bottom_at": "zone-boundary point k = (0.5, 0, 0)", "least_direct_gap_eV": 5.26, "least_direct_gap_at": "Γ", "band_gap_with_spin_orbit_eV": 5.17}, "structure": {"cell": {"a": 7.216, "b": 7.392, "c": 10.026, "alpha": 71.14, "beta": 71.73, "gamma": 65.13}, "sites": [["Cs", "2i", 0.1308, 0.1512, 0.5676], ["Y", "1a", 0, 0, 0], ["Y", "1h", 0.5, 0.5, 0.5], ["Se", "2i", 0.1158, 0.4955, 0.8238], ["Se", "2i", 0.4048, 0.9515, 0.1932], ["Se", "2i", 0.477, 0.3549, 0.1856], ["O", "2i", 0.0584, 0.2806, 0.8611], ["O", "2i", 0.1799, 0.5408, 0.6389], ["O", "2i", 0.1917, 0.9634, 0.1521], ["O", "2i", 0.2924, 0.8332, 0.8481], ["O", "2i", 0.3035, 0.2044, 0.2298], ["O", "2i", 0.3523, 0.4042, 0.8686], ["O", "2i", 0.3787, 0.8234, 0.3669], ["O", "2i", 0.4429, 0.3526, 0.3595]], "relaxed_in": "r²SCAN", "starting_structure": "a guess, made by putting other elements into another crystal's structure, and relaxing or resizing it with learned potentials"}, "ground_state": {"method": "r²SCAN", "program": "dft", "energy_above_hull_meV_per_atom": 0, "band_gap_eV": 4.24, "magnetic_order": "none"}, "notes_on_the_results": {"notes": ["The gap with spin–orbit coupling is HSE06's, less the 0.01 eV that the coupling takes from the gap in r²SCAN on this structure.", "The remaining notes are on the crystal's structure and ground state.", "The crystal's relaxation began in space group P1 with 26 atoms in the primitive cell, and ended within 0.03 Å of the higher symmetry of space group P-1."]}, "run_times": {"this_property": ["HSE06 single point with band energies (26 atoms, 12 k-points, bands at 7 k-points): 17 s on 16 vCPUs (AMD EPYC).", "r²SCAN+SOC single point with band energies (26 atoms, 24 k-points, with a search for the band edges over many further k-points): 35 s on 16 vCPUs (Intel Xeon).", "Together these used 14 vCPU-minutes.", "Of these, the runs added for a study of the band edges with spin–orbit coupling (methods run: r²SCAN+SOC) used 9.3 vCPU-minutes.", "A calculation may also rest on runs that weren't added for it."]}}